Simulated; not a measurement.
{"formula": "Ca2NbN3", "space_group": "Cmc2_1", "property": "phonon spectrum", "method": {"name": "harmonic phonons by finite displacements in r²SCAN", "program": "The DFT code for the forces and phonopy 4.13 for the interpolation, with our own scripts for the force constants and sums", "known_error": "In our tests of r²SCAN on insulators without moments, the highest optical frequency at Γ, without any longitudinal shift, was typically 1.3% from the measured one (91 crystals) and the entropy at 298 K 1.2% (62), with nine in ten within about 6 and 4%, but one soft polar mode was 30% too low."}, "notes": ["The force constants are from frozen waves at 6 distinct wavevectors, on a superlattice that is at least 10 Å across.", "The LO–TO splitting is from Born charges and ε∞ found by perturbation theory with r²SCAN.", "The optical frequencies at Γ are without the shift of the longitudinal modes.", "The sums over the modes are given whether or not the crystal survives to each temperature, and leave out anharmonicity and thermal expansion.", "An instability between the calculated wavevectors could be missed, as could a weak one to a uniform strain.", "The Debye temperature is that of a Debye spectrum with the same mean frequency, and can lie far from the usual one, which rests on the sound waves.", "The dispersion's lines are in the reciprocal axes of the conventional cell, and run from Γ up to the wave that doubles the primitive cell. A point with * is interpolated, which is least sure for the lowest branches, and can make a real mode imaginary. At ζ = 0 the longitudinal modes have their shift for that direction.", "Wavevectors q are in the reciprocal axes of the conventional cell.", "The remaining notes are on the crystal's structure and ground state.", "The gap in r²SCAN is typically 20 to 30% too narrow, by our tests."], "caution": "The crystal's structure or ground state is in some doubt; see the notes after the results.", "values": {"has_imaginary_modes": false, "highest_frequency_cm-1": 822, "optical_frequencies_at_gamma_cm-1": [180, 182, 183, 188, 210, 215, 224, 224, 238, 242, 255, 265, 282, 289, 295, 312, 323, 344, 382, 384, 387, 412, 425, 441, 454, 514, 583, 612, 615, 655, 658, 792, 815], "highest_longitudinal_frequency_at_gamma_cm-1": 817, "frequencies_at_zone_boundary_cm-1": {"q = (1, 0, 0)": [48, 76, 104, 132, 145, 147, 188, 217, 219, 222, 238, 248, 249, 250, 254, 270, 279, 285, 304, 344, 356, 359, 369, 370, 425, 442, 454, 498, 518, 577, 613, 634, 641, 781, 811, 814], "q = (1/2, 1/2, 0)": [72, 104, 109, 117, 140, 158, 173, 189, 222, 235, 235, 237, 252, 254, 259, 264, 283, 291, 308, 333, 363, 365, 375, 385, 424, 432, 446, 469, 523, 577, 614, 634, 723, 725, 807, 816], "q = (1/2, 1/2, 1/2)": [101, 101, 150, 150, 157, 157, 167, 167, 185, 185, 203, 203, 238, 238, 282, 282, 296, 296, 337, 337, 356, 356, 385, 385, 431, 431, 478, 478, 569, 569, 656, 656, 676, 676, 820, 820], "q = (1, 0, 1/2)": [113, 113, 146, 146, 163, 163, 163, 163, 178, 178, 193, 193, 254, 254, 271, 271, 298, 298, 335, 335, 363, 363, 374, 374, 450, 450, 460, 460, 574, 574, 635, 635, 701, 701, 820, 820], "q = (0, 0, 1/2)": [114, 114, 133, 133, 140, 140, 148, 148, 199, 199, 246, 246, 248, 248, 275, 275, 297, 297, 310, 310, 393, 393, 407, 407, 425, 425, 456, 456, 574, 574, 647, 647, 667, 667, 816, 816]}, "dispersion_cm-1": {"(ζ, 0, 0)": {"ζ = 0": [0, 0, 0, 180, 182, 183, 188, 211, 215, 224, 225, 242, 246, 255, 265, 282, 289, 304, 312, 326, 344, 382, 387, 403, 412, 425, 441, 462, 514, 583, 612, 615, 655, 792, 803, 815], "ζ = 1/2*": [42, 62, 94, 126, 159, 174, 195, 203, 210, 224, 237, 244, 257, 258, 259, 269, 289, 291, 313, 326, 354, 371, 371, 383, 418, 437, 456, 481, 516, 579, 612, 616, 656, 787, 807, 815], "ζ = 1": [48, 76, 104, 132, 145, 147, 188, 217, 219, 222, 238, 248, 249, 250, 254, 270, 279, 285, 304, 344, 356, 359, 369, 370, 425, 442, 454, 498, 518, 577, 613, 634, 641, 781, 811, 814]}, "(0, ζ, 0)": {"ζ = 0": [0, 0, 0, 180, 182, 183, 193, 210, 215, 224, 225, 238, 242, 261, 265, 282, 295, 301, 312, 323, 344, 382, 384, 388, 420, 425, 441, 454, 514, 586, 612, 655, 658, 764, 792, 817], "ζ = 1/2*": [51, 82, 109, 128, 155, 161, 165, 209, 216, 233, 235, 237, 248, 250, 259, 270, 278, 291, 305, 340, 357, 361, 380, 381, 432, 434, 443, 465, 523, 577, 614, 640, 716, 724, 807, 818], "ζ = 1": [48, 76, 104, 132, 145, 147, 188, 217, 219, 222, 238, 248, 249, 250, 254, 270, 279, 285, 304, 344, 356, 359, 369, 370, 425, 442, 454, 498, 518, 577, 613, 634, 641, 781, 811, 814]}, "(0, 0, ζ)": {"ζ = 0": [0, 0, 0, 180, 183, 185, 188, 210, 224, 225, 230, 238, 242, 255, 268, 284, 289, 295, 312, 323, 382, 384, 387, 389, 412, 425, 441, 454, 546, 583, 615, 655, 658, 726, 798, 815], "ζ = 1/4*": [71, 75, 80, 162, 169, 170, 174, 183, 193, 209, 210, 253, 265, 268, 273, 286, 288, 292, 308, 311, 388, 391, 392, 406, 416, 435, 440, 451, 557, 581, 631, 651, 652, 706, 807, 816], "ζ = 1/2": [114, 114, 133, 133, 140, 140, 148, 148, 199, 199, 246, 246, 248, 248, 275, 275, 297, 297, 310, 310, 393, 393, 407, 407, 425, 425, 456, 456, 574, 574, 647, 647, 667, 667, 816, 816]}}, "density_of_states": {"bin_width_cm-1": 50, "percent_of_modes": [1, 4, 8, 12, 12, 13, 6, 11, 6, 5, 2, 4, 5, 4, 2, 1, 6]}, "mean_frequency_cm-1": 359, "mean_frequency_by_element_cm-1": {"Ca": 228, "Nb": 259, "N": 480}, "debye_temperature_of_the_mean_frequency_K": 689, "widest_gap_cm-1": 26, "branch_groups": [{"branches": 28, "range_cm-1": [0, 498], "kinetic_energy_percent": {"Ca": 43, "N": 39, "Nb": 18}}, {"branches": 2, "range_cm-1": [514, 586], "kinetic_energy_percent": {"N": 85, "Nb": 14}}, {"branches": 6, "range_cm-1": [612, 822], "kinetic_energy_percent": {"N": 89, "Nb": 10}}], "zero_point_energy_meV_per_atom": 66.8, "vibrational_free_energy_meV_per_atom": {"50 K": 67, "100 K": 65, "200 K": 57, "298 K": 41, "600 K": -44, "1000 K": -211}, "vibrational_entropy_J_per_K_mol_atoms": {"50 K": 1.0, "100 K": 4.2, "200 K": 12.1, "298 K": 18.9, "600 K": 33.9, "1000 K": 46.0}, "isochoric_heat_capacity_J_per_K_mol_atoms": {"50 K": 2.3, "100 K": 7.6, "200 K": 15.2, "298 K": 19.1, "600 K": 23.1, "1000 K": 24.2}, "isochoric_specific_heat_at_298_K_J_per_g_K": 0.533, "mean_on_site_force_constant_N_per_m": {"Ca": 138, "Nb": 549, "N": 221}, "rms_displacement_along_one_axis_at_298_K_Å": {"Ca": 0.083, "Nb": 0.069, "N": 0.086}, "rms_displacement_along_one_axis_at_0_K_Å": {"Ca": 0.047, "Nb": 0.033, "N": 0.057}, "rms_displacement_by_axis_at_298_K_Å": {"Ca": {"a": 0.083, "b": 0.081, "c": 0.084}, "Nb": {"a": 0.067, "b": 0.06, "c": 0.078}, "N": {"a": 0.085, "b": 0.082, "c": 0.092}}}, "structure": {"cell": {"a": 11.351, "b": 6.727, "c": 5.075}, "sites": [["Ca", "8b", 0.1645, 0.1638, 0], ["Nb", "4a", 0, 0.3402, 0.5336], ["N", "4a", 0, 0.3727, 0.9187], ["N", "8b", 0.1426, 0.191, 0.4792]], "relaxed_in": "r²SCAN", "starting_structure": "a guess, made by putting other elements into a known structure and scaling its cell"}, "ground_state": {"method": "r²SCAN", "program": "dft", "energy_above_hull_meV_per_atom": 0, "magnetic_order": "none"}, "notes_on_the_results": {"notes": ["The zone's boundary is listed only where a wave doubles the cell. The softest mode there has 60% of its kinetic energy on Ca, 26% on N and 14% on Nb.", "The remaining notes are on the crystal's structure and ground state.", "The crystal's relaxation moved far from the starting structure."]}, "run_times": {"this_property": ["r²SCAN single point, 23 runs (12 atoms, 96 k-points): 23 to 34 s each on 4 vCPUs (Intel Xeon), summing to 11 min.", "r²SCAN single point, 67 runs (24 atoms, 48 k-points): 8 to 46 s each on 16 vCPUs, summing to 20 min.", "r²SCAN DFPT permittivity and Born charges with their ground state (12 atoms, 48 k-points, further k-points of its own for the field's response): 12 s on 16 vCPUs (Intel Xeon).", "phonopy, phonon spectrum and thermal properties from given force constants (12 atoms): 3 s on 4 vCPUs (AMD EPYC).", "phonopy, phonon density of states from given force constants (12 atoms): 2 s on 4 vCPUs (AMD EPYC).", "phonopy, phonon dispersion from given force constants (12 atoms): 1 s on 4 vCPUs (AMD EPYC).", "Together these used 6.1 vCPU-hours."]}}